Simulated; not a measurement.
{"material": "Pnma CaH₂(001) on Fd-3m C(110)", "family": "junctions of semiconductors and insulators", "design": {"substrate": "C", "film": "CaH2", "fit": 1}, "method": "One abrupt interface between two stoichiometric slabs in vacuum, at 0 K, with the film strained to the substrate. Indices are on the axes of each space group's standard setting. Each crystal was relaxed beforehand in r²SCAN+rVV10 in VASP. The learned potential PET-MAD ranked its faces and endings, and with D3 chose the arrangement, and but for magnetic metals and some other magnets set the film's thinning and inner displacements and each slab's far face, which DFT holds as they are. r²SCAN+rVV10 in our DFT code (PAW, 480 eV, dipole correction) relaxed up to 6 Å on each side of the interface, and the same atoms of each slab alone, for up to three pairs of endings. The values are those of the pair with the highest work of separation less the cost of its two cuts, which is the potential's less what the bare slabs gain in DFT. A bare slab of diamond, Si, Ge or SiC is then run again, as a single point, from alternating spins on its atoms that lack a fourth neighbour. If that lowers it by over 0.02 J/m², the joined cell is run from the same start. A cell that spin lowers by over 0.005 J/m², and leaves with a force of over 0.3 eV/Å, is relaxed again with it, and each cell's lowest state counts. That is done for the first pair of endings, and for any other that trails it by less than the first's bare slabs gain plus 0.15 J/m², and their ranking then counts each joined cell's gain too. Band edges are those of the unstrained bulk crystals in HSE06, plus any spin–orbit shift, lined up by the atoms' potentials in each slab's middle, and followed to the interface along any field there.", "check_against_measurements": {"summary": "The valence offsets were compared with published measurements on 103 pairs, whatever face was measured, and the conduction offsets on 40, many of them derived from measured gaps. They were 0.91 and 0.93 eV off (root mean square). Half of the valence offsets were within 0.38 eV, but 19 missed by over 1 eV, and the worst by 3.9 eV. Sorted afterwards, those with a face that is said to be made neutral by a partly filled plane, or with a warning of a field, did no better than predicting no change, and those with a gap of over 6 eV were about 1.2 eV off. The work and the dipole are unchecked. About a fifth of the library was added after this comparison: most of its magnets, ordered alloys and semimetals, every crystal of over 24 atoms, and those with Pr, Nd or a noble gas.", "properties": {"valence offset": {"bar": "missed, with a mean error in a change of 0.92 eV, against a bar of 0.35 and 1.76 for predicting no change", "least_change_taken_as_resolved": "0.95 eV"}, "conduction offset": {"bar": "missed, with a mean error in a change of 0.70 eV, against a bar of 0.35 and 1.42 for predicting no change", "least_change_taken_as_resolved": "0.95 eV"}}}, "known_limit": "Our DFT code often warns that a k-mesh, which is shifted off Γ, lacks the crystal's symmetry. For 107 bulk crystals with that warning, the HSE06 gaps were within 0.1 eV of VASP's. Its effect on the slabs is untested.", "warnings": ["Nothing tests how far the two crystals would react in time, or whether this interface could be grown. Other faces, endings or oxygen contents can give very different values."], "caution": "Some of these results are doubtful; see the notes after them.", "substrate": {"formula": "C", "space_group": "Fd-3m", "lattice_lengths_A": [3.559, 3.559, 3.559], "face": "(110)", "cells_in_the_ending": 1, "outer_planes_before_relaxing": "C₂, C₂ at 1.3 Å, C₂ at 2.5 Å", "hse06_gap_eV": 5.3, "r2scan_rvv10_gap_without_spin_orbit_coupling_eV": 4.34, "spin_orbit_coupling_included": false, "bare_ionisation_energy_eV": 6.66, "bare_electron_affinity_eV": 1.35}, "film": {"formula": "CaH2", "space_group": "Pnma", "lattice_lengths_A": [5.885, 3.543, 6.763], "face": "(001)", "cells_in_the_ending": 1, "outer_planes_before_relaxing": "H, CaH at 0.6 Å, CaH at 1.8 Å, H at 2.4 Å", "on_the_relaxed_bare_face": "each element's outermost atom lies at a depth of 0.0 Å for H and 0.5 Å for Ca", "note": "The lattice lengths are the unstrained crystal's, and the bare levels the strained film's.", "hse06_gap_eV": 4.06, "r2scan_rvv10_gap_without_spin_orbit_coupling_eV": 3.54, "spin_orbit_coupling_included": false, "bare_ionisation_energy_eV": 5.18, "bare_electron_affinity_eV": 1.12}, "fit": "3 cells of CaH₂(001) on 7 of C(110), with [010] along [001], in 62.7 Å² and 276 atoms; the film is strained by +0.4% and −0.2% in the plane and +0.0% along its normal", "values": {"valence_offset_eV": -0.31, "conduction_offset_eV": -1.55, "work_of_separation_J_per_m2": 1.7, "shortest_distance_across_A": 1.1, "interface_dipole_eV": -1.79, "alignment": "staggered (type II), with the lower conduction edge in CaH₂ and the higher valence edge in C"}, "standard_errors": {}, "definitions": {"valence_offset_eV": "The film's valence edge less the substrate's.", "conduction_offset_eV": "The film's conduction edge less the substrate's.", "work_of_separation_J_per_m2": "The energy to part the interface into two relaxed slabs, with the film still strained.", "shortest_distance_across_A": "The shortest distance between an atom of the substrate and one of the film.", "interface_dipole_eV": "How far joining raises the film's levels against the substrate's, from where a common vacuum level puts them."}, "search": ["the learned potential PET-MAD, with D3's dispersion, relaxed 32 placings, and has a work of separation of 2.06 J/m² for this one", "C ends, before relaxing and in one cell of its face, in C₂, C₂ at 1.3 Å, C₂ at 2.5 Å", "CaH₂ ends, before relaxing and in one cell of its face, in H, CaH at 0.6 Å, CaH at 1.8 Å, H at 2.4 Å", "the far face of C, away from the interface, is capped with hydrogen, which the count of atoms includes"], "other_endings": [], "bonding": "shortest distance across 1.10 Å (H–C, the film's atom first); contacts within 1.17 times their covalent radii and 0.7 Å of both atoms' shortest: H–C 3.2 per nm² at 1.10 Å, Ca–C 11.2 per nm² at 2.57–2.78 Å", "structure": {"cell_A": [[0.0, 3.559, 0.0], [-17.615, 0.0, 0.0], [0.0, 0.0, 48.0]], "symbols": "C C C C C C C C C C C C C C C C C C C C C C H H C C C C C C C C C C C C C C C C C C C C C C H H C C C C C C C C C C C C C C C C C C C C C C H H C C C C C C C C C C C C C C C C C C C C C C H H C C C C C C C C C C C C C C C C C C C C C C H H C C C C C C C C C C C C C C C C C C C C C C H H C C C C C C C C C C C C C C C C C C C C C C H H H Ca H H Ca H H Ca H H Ca H H Ca H H Ca H H Ca H H Ca H H Ca H H Ca H H Ca H H Ca H H Ca H H Ca H H Ca H H Ca H H Ca H H Ca H H Ca H H Ca H H Ca H H Ca H H Ca H H Ca H H Ca H H Ca H H Ca H H Ca H H Ca H H Ca H H Ca H H Ca H H Ca H H Ca H H Ca H H Ca H", "substrate_atoms": 168, "positions_from_the_learned_potential_A": [[-13.84, 2.65, 7.84], [-15.1, 1.8, 7.84], [-15.1, 0.89, 9.06], [-13.84, 0.0, 9.06], [-13.84, 2.67, 10.32], [-15.1, 1.78, 10.32], [-15.1, 0.89, 11.57], [-13.84, 0.0, 11.57], [-13.84, 2.67, 12.83], [-15.1, 1.78, 12.83], [-15.1, 0.89, 14.09], [-13.84, 0.0, 14.09], [-13.84, 2.67, 15.35], [-15.1, 1.78, 15.35], [-15.1, 0.89, 16.61], [-13.84, 0.0, 16.61], [-13.84, 2.67, 17.85], [-15.1, 1.78, 17.86], [-15.1, 0.87, 19.12], [-13.84, 0.04, 19.14], [-13.83, 2.56, 20.21], [-15.08, 1.85, 20.3], [-13.84, 3.25, 6.92], [-15.1, 1.2, 6.92], [-11.32, 2.65, 7.84], [-12.58, 1.8, 7.84], [-12.58, 0.89, 9.06], [-11.32, 0.0, 9.06], [-11.32, 2.67, 10.32], [-12.58, 1.78, 10.32], [-12.58, 0.89, 11.57], [-11.32, 0.0, 11.57], [-11.32, 2.67, 12.83], [-12.58, 1.78, 12.83], [-12.58, 0.89, 14.09], [-11.32, 0.0, 14.09], [-11.32, 2.67, 15.35], [-12.58, 1.78, 15.35], [-12.58, 0.89, 16.61], [-11.32, 0.0, 16.61], [-11.33, 2.67, 17.86], [-12.58, 1.78, 17.86], [-12.58, 0.86, 19.14], [-11.32, 0.03, 19.14], [-11.32, 2.56, 20.21], [-12.58, 1.9, 20.24], [-11.32, 3.25, 6.92], [-12.58, 1.2, 6.92], [-8.81, 2.65, 7.84], [-10.07, 1.8, 7.84], [-10.07, 0.89, 9.06], [-8.81, 0.0, 9.06], [-8.81, 2.67, 10.32], [-10.07, 1.78, 10.32], [-10.07, 0.89, 11.57], [-8.81, 0.0, 11.57], [-8.81, 2.67, 12.83], [-10.07, 1.78, 12.83], [-10.07, 0.89, 14.09], [-8.81, 0.0, 14.09], [-8.81, 2.67, 15.35], [-10.07, 1.78, 15.35], [-10.07, 0.89, 16.61], [-8.81, 0.0, 16.61], [-8.81, 2.67, 17.87], [-10.07, 1.78, 17.86], [-10.07, 0.87, 19.13], [-8.81, 0.04, 19.15], [-8.81, 2.55, 20.25], [-10.08, 1.84, 20.3], [-8.81, 3.25, 6.92], [-10.07, 1.2, 6.92], [-6.29, 2.65, 7.84], [-7.55, 1.8, 7.84], [-7.55, 0.89, 9.06], [-6.29, 0.0, 9.06], [-6.29, 2.67, 10.32], [-7.55, 1.78, 10.32], [-7.55, 0.89, 11.57], [-6.29, 0.0, 11.57], [-6.29, 2.67, 12.83], [-7.55, 1.78, 12.83], [-7.55, 0.89, 14.09], [-6.29, 0.0, 14.09], [-6.29, 2.67, 15.35], [-7.55, 1.78, 15.35], [-7.55, 0.89, 16.61], [-6.29, 0.0, 16.61], [-6.29, 2.67, 17.86], [-7.55, 1.79, 17.86], [-7.55, 0.87, 19.15], [-6.29, 0.01, 19.11], [-6.29, 2.64, 20.36], [-7.58, 1.89, 20.24], [-6.29, 3.25, 6.92], [-7.55, 1.2, 6.92], [-3.77, 2.65, 7.84], [-5.03, 1.8, 7.84], [-5.03, 0.89, 9.06], [-3.78, 0.0, 9.06], [-3.78, 2.67, 10.32], [-5.03, 1.78, 10.32], [-5.03, 0.89, 11.57], [-3.77, 0.0, 11.57], [-3.77, 2.67, 12.83], [-5.03, 1.78, 12.83], [-5.03, 0.89, 14.09], [-3.77, 0.0, 14.09], [-3.77, 2.67, 15.35], [-5.03, 1.78, 15.35], [-5.03, 0.89, 16.61], [-3.77, 0.0, 16.61], [-3.78, 2.67, 17.87], [-5.04, 1.78, 17.87], [-5.04, 0.88, 19.15], [-3.78, 0.03, 19.15], [-3.78, 2.54, 20.26], [-5.03, 1.81, 20.38], [-3.78, 3.25, 6.92], [-5.03, 1.2, 6.92], [-1.26, 2.65, 7.84], [-2.52, 1.8, 7.84], [-2.52, 0.89, 9.06], [-1.26, 0.0, 9.06], [-1.26, 2.67, 10.32], [-2.52, 1.78, 10.32], [-2.52, 0.89, 11.57], [-1.26, 0.0, 11.57], [-1.26, 2.67, 12.83], [-2.52, 1.78, 12.83], [-2.52, 0.89, 14.09], [-1.26, 0.0, 14.09], [-1.26, 2.67, 15.35], [-2.52, 1.78, 15.35], [-2.52, 0.89, 16.61], [-1.26, 0.0, 16.61], [-1.26, 2.67, 17.86], [-2.52, 1.78, 17.86], [-2.51, 0.86, 19.14], [-1.25, 0.0, 19.11], [-1.25, 2.63, 20.36], [-2.53, 1.84, 20.32], [-1.26, 3.25, 6.92], [-2.52, 1.2, 6.92], [-16.36, 2.65, 7.84], [-0.0, 1.8, 7.84], [-0.0, 0.89, 9.06], [-16.36, 0.0, 9.06], [-16.36, 2.67, 10.32], [-17.62, 1.78, 10.32], [0.0, 0.89, 11.57], [-16.36, 0.0, 11.57], [-16.36, 2.67, 12.83], [0.0, 1.78, 12.83], [0.0, 0.89, 14.09], [-16.36, 0.0, 14.09], [-16.36, 2.67, 15.35], [0.0, 1.78, 15.35], [0.0, 0.89, 16.61], [-16.36, 0.0, 16.61], [-16.36, 2.67, 17.86], [-17.61, 1.78, 17.86], [-0.0, 0.86, 19.14], [-16.35, 0.03, 19.14], [-16.35, 2.57, 20.28], [-17.58, 1.84, 20.3], [-16.36, 3.25, 6.92], [-0.0, 1.2, 6.92], [-8.42, 2.42, 41.08], [-7.18, 0.64, 40.6], [-10.81, 0.64, 40.63], [-6.49, 2.42, 39.47], [-10.13, 2.42, 39.36], [-8.51, 0.64, 38.76], [-11.43, 0.64, 37.85], [-7.22, 2.42, 37.39], [-9.49, 2.42, 37.15], [-7.78, 0.64, 36.2], [-10.04, 0.65, 35.93], [-5.85, 2.42, 35.5], [-8.78, 2.42, 34.5], [-7.1, 0.64, 34.06], [-10.72, 0.64, 33.79], [-6.54, 2.43, 32.82], [-10.16, 2.42, 32.55], [-8.48, 0.65, 32.11], [-11.42, 0.65, 31.12], [-7.23, 2.42, 30.68], [-9.48, 2.43, 30.41], [-7.78, 0.64, 29.44], [-10.04, 0.65, 29.17], [-5.85, 2.42, 28.73], [-8.78, 2.42, 27.73], [-7.1, 0.64, 27.3], [-10.72, 0.64, 27.08], [-6.49, 2.42, 26.08], [-10.21, 2.42, 25.78], [-8.42, 0.64, 25.41], [-11.4, 0.63, 24.63], [-7.25, 2.41, 23.97], [-9.34, 2.4, 23.73], [-7.7, 0.63, 22.76], [-10.13, 0.61, 22.57], [-6.36, 3.33, 21.21], [-2.55, 2.42, 41.08], [-1.31, 0.64, 40.6], [-4.94, 0.64, 40.63], [-0.62, 2.42, 39.47], [-4.26, 2.42, 39.36], [-2.64, 0.64, 38.76], [-5.56, 0.64, 37.85], [-1.35, 2.42, 37.39], [-3.62, 2.42, 37.15], [-1.91, 0.64, 36.2], [-4.17, 0.65, 35.93], [-17.6, 2.42, 35.5], [-2.91, 2.42, 34.5], [-1.23, 0.64, 34.06], [-4.85, 0.64, 33.79], [-0.67, 2.43, 32.82], [-4.29, 2.42, 32.55], [-2.61, 0.65, 32.11], [-5.55, 0.65, 31.12], [-1.35, 2.42, 30.68], [-3.61, 2.43, 30.41], [-1.91, 0.64, 29.44], [-4.17, 0.65, 29.17], [-17.6, 2.42, 28.73], [-2.91, 2.42, 27.73], [-1.23, 0.64, 27.3], [-4.84, 0.65, 27.03], [-0.65, 2.42, 26.13], [-4.29, 2.43, 25.79], [-2.61, 0.66, 25.39], [-5.42, 0.66, 24.31], [-1.33, 2.46, 24.08], [-3.54, 2.46, 23.6], [-1.73, 0.69, 22.9], [-3.88, 0.7, 22.37], [-1.23, 3.32, 21.2], [-14.29, 2.42, 41.08], [-13.05, 0.64, 40.6], [-16.68, 0.64, 40.63], [-12.36, 2.42, 39.47], [-16.0, 2.42, 39.36], [-14.38, 0.64, 38.76], [-17.31, 0.64, 37.85], [-13.09, 2.42, 37.39], [-15.36, 2.42, 37.15], [-13.66, 0.64, 36.2], [-15.91, 0.65, 35.93], [-11.72, 2.42, 35.5], [-14.66, 2.42, 34.5], [-12.98, 0.64, 34.06], [-16.59, 0.64, 33.79], [-12.42, 2.43, 32.82], [-16.03, 2.42, 32.55], [-14.35, 0.65, 32.11], [-17.29, 0.65, 31.12], [-13.1, 2.42, 30.68], [-15.35, 2.43, 30.41], [-13.66, 0.64, 29.44], [-15.91, 0.65, 29.17], [-11.72, 2.42, 28.73], [-14.66, 2.42, 27.73], [-12.98, 0.64, 27.3], [-16.61, 0.64, 27.05], [-12.48, 2.42, 26.12], [-16.01, 2.42, 25.81], [-14.43, 0.64, 25.39], [-17.27, 0.64, 24.41], [-13.11, 2.38, 23.94], [-15.49, 2.39, 23.57], [-13.69, 0.59, 22.8], [-15.83, 0.61, 22.36], [-11.37, 2.41, 22.77]], "relaxed_positions_A": [[-13.84, 2.65, 7.84], [-15.1, 1.8, 7.84], [-15.1, 0.89, 9.06], [-13.84, 0.0, 9.06], [-13.84, 2.67, 10.32], [-15.1, 1.78, 10.32], [-15.1, 0.89, 11.57], [-13.84, 0.0, 11.57], [-13.84, 2.67, 12.83], [-15.1, 1.78, 12.83], [-15.1, 0.89, 14.09], [-13.84, 0.0, 14.09], [-13.84, 2.67, 15.35], [-15.1, 1.78, 15.35], [-15.1, 0.89, 16.61], [-13.84, 0.0, 16.61], [-13.84, 2.67, 17.86], [-15.1, 1.78, 17.87], [-15.1, 0.87, 19.15], [-13.84, 0.03, 19.14], [-13.84, 2.57, 20.24], [-15.09, 1.85, 20.3], [-13.84, 3.25, 6.92], [-15.1, 1.2, 6.92], [-11.32, 2.65, 7.84], [-12.58, 1.8, 7.84], [-12.58, 0.89, 9.06], [-11.32, 0.0, 9.06], [-11.32, 2.67, 10.32], [-12.58, 1.78, 10.32], [-12.58, 0.89, 11.57], [-11.32, 0.0, 11.57], [-11.32, 2.67, 12.83], [-12.58, 1.78, 12.83], [-12.58, 0.89, 14.09], [-11.32, 0.0, 14.09], [-11.32, 2.67, 15.35], [-12.58, 1.78, 15.35], [-12.58, 0.89, 16.61], [-11.32, 0.0, 16.61], [-11.32, 2.67, 17.86], [-12.58, 1.78, 17.86], [-12.58, 0.86, 19.13], [-11.32, 0.03, 19.13], [-11.32, 2.58, 20.23], [-12.58, 1.88, 20.24], [-11.32, 3.25, 6.92], [-12.58, 1.2, 6.92], [-8.81, 2.65, 7.84], [-10.07, 1.8, 7.84], [-10.07, 0.89, 9.06], [-8.81, 0.0, 9.06], [-8.81, 2.67, 10.32], [-10.07, 1.78, 10.32], [-10.07, 0.89, 11.57], [-8.81, 0.0, 11.57], [-8.81, 2.67, 12.83], [-10.07, 1.78, 12.83], [-10.07, 0.89, 14.09], [-8.81, 0.0, 14.09], [-8.81, 2.67, 15.35], [-10.07, 1.78, 15.35], [-10.07, 0.89, 16.61], [-8.81, 0.0, 16.61], [-8.81, 2.67, 17.86], [-10.07, 1.78, 17.86], [-10.07, 0.86, 19.13], [-8.81, 0.03, 19.14], [-8.83, 2.57, 20.26], [-10.08, 1.84, 20.3], [-8.81, 3.25, 6.92], [-10.07, 1.2, 6.92], [-6.29, 2.65, 7.84], [-7.55, 1.8, 7.84], [-7.55, 0.89, 9.06], [-6.29, 0.0, 9.06], [-6.29, 2.67, 10.32], [-7.55, 1.78, 10.32], [-7.55, 0.89, 11.57], [-6.29, 0.0, 11.57], [-6.29, 2.67, 12.83], [-7.55, 1.78, 12.83], [-7.55, 0.89, 14.09], [-6.29, 0.0, 14.09], [-6.29, 2.67, 15.35], [-7.55, 1.78, 15.35], [-7.55, 0.89, 16.61], [-6.29, 0.0, 16.61], [-6.29, 2.67, 17.87], [-7.55, 1.78, 17.86], [-7.55, 0.88, 19.14], [-6.29, 0.01, 19.12], [-6.31, 2.64, 20.37], [-7.58, 1.87, 20.26], [-6.29, 3.25, 6.92], [-7.55, 1.2, 6.92], [-3.77, 2.65, 7.84], [-5.03, 1.8, 7.84], [-5.03, 0.89, 9.06], [-3.78, 0.0, 9.06], [-3.78, 2.67, 10.32], [-5.03, 1.78, 10.32], [-5.03, 0.89, 11.57], [-3.77, 0.0, 11.57], [-3.77, 2.67, 12.83], [-5.03, 1.78, 12.83], [-5.03, 0.89, 14.09], [-3.77, 0.0, 14.09], [-3.77, 2.67, 15.35], [-5.03, 1.78, 15.35], [-5.03, 0.89, 16.61], [-3.77, 0.0, 16.61], [-3.77, 2.67, 17.88], [-5.03, 1.78, 17.87], [-5.04, 0.88, 19.16], [-3.78, 0.01, 19.16], [-3.77, 2.6, 20.44], [-5.03, 1.85, 20.31], [-3.78, 3.25, 6.92], [-5.03, 1.2, 6.92], [-1.26, 2.65, 7.84], [-2.52, 1.8, 7.84], [-2.52, 0.89, 9.06], [-1.26, 0.0, 9.06], [-1.26, 2.67, 10.32], [-2.52, 1.78, 10.32], [-2.52, 0.89, 11.57], [-1.26, 0.0, 11.57], [-1.26, 2.67, 12.83], [-2.52, 1.78, 12.83], [-2.52, 0.89, 14.09], [-1.26, 0.0, 14.09], [-1.26, 2.67, 15.35], [-2.52, 1.78, 15.35], [-2.52, 0.89, 16.61], [-1.26, 0.0, 16.61], [-1.26, 2.67, 17.87], [-2.52, 1.78, 17.86], [-2.51, 0.87, 19.15], [-1.25, 0.01, 19.12], [-1.25, 2.63, 20.37], [-2.52, 1.85, 20.28], [-1.26, 3.25, 6.92], [-2.52, 1.2, 6.92], [-16.36, 2.65, 7.84], [-0.0, 1.8, 7.84], [-0.0, 0.89, 9.06], [-16.36, 0.0, 9.06], [-16.36, 2.67, 10.32], [-17.62, 1.78, 10.32], [0.0, 0.89, 11.57], [-16.36, 0.0, 11.57], [-16.36, 2.67, 12.83], [0.0, 1.78, 12.83], [0.0, 0.89, 14.09], [-16.36, 0.0, 14.09], [-16.36, 2.67, 15.35], [0.0, 1.78, 15.35], [0.0, 0.89, 16.61], [-16.36, 0.0, 16.61], [-16.36, 2.67, 17.87], [-17.61, 1.79, 17.86], [0.01, 0.88, 19.14], [-16.35, 0.03, 19.15], [-16.34, 2.61, 20.37], [-17.58, 1.87, 20.26], [-16.36, 3.25, 6.92], [-0.0, 1.2, 6.92], [-8.25, 2.51, 41.25], [-7.0, 0.73, 40.77], [-10.64, 0.73, 40.8], [-6.31, 2.51, 39.64], [-9.96, 2.51, 39.53], [-8.33, 0.73, 38.93], [-11.26, 0.73, 38.03], [-7.05, 2.51, 37.56], [-9.32, 2.52, 37.32], [-7.61, 0.73, 36.37], [-9.87, 0.74, 36.1], [-5.68, 2.51, 35.67], [-8.61, 2.51, 34.67], [-6.93, 0.74, 34.24], [-10.55, 0.73, 33.97], [-6.37, 2.52, 32.99], [-9.99, 2.51, 32.72], [-8.31, 0.74, 32.29], [-11.24, 0.74, 31.29], [-7.05, 2.51, 30.85], [-9.31, 2.52, 30.58], [-7.61, 0.73, 29.61], [-9.87, 0.74, 29.34], [-5.68, 2.51, 28.9], [-8.61, 2.51, 27.9], [-6.93, 0.74, 27.47], [-10.55, 0.73, 27.24], [-6.32, 2.52, 26.21], [-10.04, 2.51, 25.97], [-8.26, 0.73, 25.56], [-11.22, 0.73, 24.77], [-7.11, 2.5, 24.13], [-9.22, 2.49, 23.89], [-7.57, 0.72, 22.84], [-10.0, 0.71, 22.72], [-6.34, 3.3, 21.25], [-2.38, 2.51, 41.25], [-1.13, 0.73, 40.77], [-4.77, 0.73, 40.8], [-0.44, 2.51, 39.64], [-4.08, 2.51, 39.53], [-2.46, 0.73, 38.93], [-5.39, 0.73, 38.03], [-1.18, 2.51, 37.56], [-3.45, 2.52, 37.32], [-1.74, 0.73, 36.37], [-4.0, 0.74, 36.1], [-17.42, 2.51, 35.67], [-2.74, 2.51, 34.67], [-1.06, 0.74, 34.24], [-4.68, 0.73, 33.97], [-0.5, 2.52, 32.99], [-4.12, 2.51, 32.72], [-2.44, 0.74, 32.29], [-5.37, 0.74, 31.29], [-1.18, 2.51, 30.85], [-3.44, 2.52, 30.58], [-1.74, 0.73, 29.61], [-4.0, 0.74, 29.34], [-17.42, 2.51, 28.9], [-2.74, 2.51, 27.9], [-1.06, 0.74, 27.47], [-4.65, 0.74, 27.16], [-0.49, 2.52, 26.25], [-4.11, 2.53, 25.91], [-2.41, 0.76, 25.49], [-5.28, 0.78, 24.35], [-1.14, 2.57, 24.17], [-3.35, 2.59, 23.72], [-1.52, 0.81, 22.89], [-3.73, 0.82, 22.44], [-1.23, 3.3, 21.24], [-14.12, 2.51, 41.25], [-12.88, 0.73, 40.77], [-16.51, 0.73, 40.8], [-12.19, 2.51, 39.64], [-15.83, 2.51, 39.53], [-14.21, 0.73, 38.93], [-17.13, 0.73, 38.03], [-12.92, 2.51, 37.56], [-15.19, 2.52, 37.32], [-13.48, 0.73, 36.37], [-15.74, 0.74, 36.1], [-11.55, 2.51, 35.67], [-14.48, 2.51, 34.67], [-12.8, 0.74, 34.24], [-16.42, 0.73, 33.97], [-12.24, 2.52, 32.99], [-15.86, 2.51, 32.72], [-14.18, 0.74, 32.29], [-17.12, 0.74, 31.29], [-12.93, 2.51, 30.85], [-15.18, 2.52, 30.58], [-13.48, 0.73, 29.61], [-15.74, 0.74, 29.34], [-11.55, 2.51, 28.9], [-14.48, 2.51, 27.9], [-12.8, 0.74, 27.47], [-16.44, 0.73, 27.2], [-12.31, 2.51, 26.28], [-15.84, 2.5, 25.97], [-14.26, 0.72, 25.52], [-17.1, 0.73, 24.49], [-12.93, 2.46, 24.12], [-15.3, 2.45, 23.73], [-13.48, 0.66, 22.91], [-15.62, 0.66, 22.51], [-11.26, 2.51, 22.83]], "largest_force_eV_per_A": 0.215}, "spins_of_the_dangling_bonds": ["from a start with alternating spins, and in our DFT code's spheres, the 14 atoms with dangling bonds on C's joining face keep 0.26 µB, of both signs, when it's bare, and 0.00 to 0.25 µB, of both signs, in the joined cell", "spin on the dangling bonds of its joining face lowers C's bare slab by 0.33 J/m², once it's relaxed again", "starting the dangling bonds with spin lowers the joined cell by 0.08 J/m², once it's relaxed again"], "notes_on_the_results": {"warnings": ["Alone, the slab of C has states deep in its gap, as a face that isn't fully reconstructed does. Its bare levels, the dipole and the work may therefore be far from a real surface's, and so may the line-up where the crystals hardly bond.", "The joined cell has next to no gap in r²SCAN, so the offsets depend on how the states there are filled.", "The joined cell has rearranged, moving an atom of H in CaH₂ by 1.9 Å, and another search could end elsewhere.", "The dangling bonds' spins were started only in the collinear ways that the method names, on structures that were found without them. r²SCAN often favours magnetism too much, and the real face may have none.", "The comparison with measurements had no search of the whole zone, and took every spin–orbit shift from r²SCAN, so it doesn't test how the edges of CaH₂ are found here."]}, "run_times": ["structure search with the learned potential PET-MAD and D3 (276 atoms): 872 s on 16 vCPUs (AMD EPYC).", "r²SCAN+rVV10 potentials and edges of a bulk crystal in our DFT code, 2 runs (2 to 12 atoms): 4 to 7 s each on 16 vCPUs (AMD EPYC).", "HSE06 band edges of a bulk crystal in our DFT code, 2 runs (2 to 12 atoms): 4 to 5 s each on 16 vCPUs (AMD EPYC).", "r²SCAN+rVV10 relaxation of a slab in our DFT code, 4 runs (108 to 276 atoms): 116 to 2,277 s each on 16 vCPUs (AMD EPYC, Intel Xeon).", "r²SCAN+rVV10 single point of a slab in our DFT code, 3 runs (108 to 276 atoms): 39 to 170 s each on 16 vCPUs (AMD EPYC).", "r²SCAN+rVV10 single point of a slab, from further starts of its spins, in our DFT code, 4 runs (168 to 276 atoms): 86 to 626 s each on 16 vCPUs (AMD EPYC, Intel Xeon).", "r²SCAN+rVV10 relaxation of a slab, from further starts of its spins, in our DFT code, 4 runs (168 to 276 atoms): 749 to 3,894 s each on 16 vCPUs (AMD EPYC, Intel Xeon).", "HSE06 band edges of C, at listed points and over the zone, in our DFT code (2 atoms): 6 s on 16 vCPUs (AMD EPYC).", "HSE06 band edges of CaH₂, at listed points and over the zone, in our DFT code (12 atoms): 12 s on 16 vCPUs (AMD EPYC)."]}